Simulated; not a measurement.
{"material": "Fd-3m Si(100) on P-3m1 La₂O₂Se(01-11)", "family": "junctions of semiconductors and insulators", "design": {"substrate": "La2O2Se", "film": "Si", "fit": 1}, "method": "One abrupt interface between two stoichiometric slabs in vacuum, at 0 K, with the film strained to the substrate. Indices are on the axes of each space group's standard setting. Each crystal was relaxed beforehand in r²SCAN+rVV10 in VASP. The learned potential PET-MAD ranked its faces and endings, and with D3 chose the arrangement, and but for magnetic metals and some other magnets set the film's thinning and inner displacements and each slab's far face, which DFT holds as they are. r²SCAN+rVV10 in our DFT code (PAW, 480 eV, dipole correction) relaxed up to 6 Å on each side of the interface, and the same atoms of each slab alone, for up to three pairs of endings. The values are those of the pair with the highest work of separation less the cost of its two cuts, which is the potential's less what the bare slabs gain in DFT. Band edges are those of the unstrained bulk crystals in HSE06, plus any spin–orbit shift from r²SCAN in VASP, lined up by the atoms' potentials in each slab's middle, and followed to the interface along any field there.", "check_against_measurements": {"summary": "The valence offsets were compared with published measurements on 103 pairs, whatever face was measured, and the conduction offsets on 40, many of them derived from measured gaps. They were 0.91 and 0.93 eV off (root mean square). Half of the valence offsets were within 0.38 eV, but 19 missed by over 1 eV, and the worst by 3.9 eV. Sorted afterwards, those with a face that is said to be made neutral by a partly filled plane, or with a warning of a field, did no better than predicting no change, and those with a gap of over 6 eV were about 1.2 eV off. The work and the dipole are unchecked. About a fifth of the library was added after this comparison: most of its magnets, ordered alloys and semimetals, every crystal of over 24 atoms, and those with Pr, Nd or a noble gas.", "properties": {"valence offset": {"bar": "missed, with a mean error in a change of 0.92 eV, against a bar of 0.35 and 1.76 for predicting no change", "least_change_taken_as_resolved": "0.95 eV"}, "conduction offset": {"bar": "missed, with a mean error in a change of 0.70 eV, against a bar of 0.35 and 1.42 for predicting no change", "least_change_taken_as_resolved": "0.95 eV"}}}, "known_limit": "Our DFT code often warns that a k-mesh, which is shifted off Γ, lacks the crystal's symmetry. For 107 bulk crystals with that warning, the HSE06 gaps were within 0.1 eV of VASP's. Its effect on the slabs is untested.", "warnings": ["Nothing tests how far the two crystals would react in time, or whether this interface could be grown. Other faces, endings or oxygen contents can give very different values."], "caution": "Some of these results are doubtful; see the notes after them.", "substrate": {"formula": "La2O2Se", "space_group": "P-3m1", "lattice_lengths_A": [4.074, 4.074, 7.153], "face": "(01-11)", "cells_in_the_ending": 1, "outer_planes_before_relaxing": "O, La₂Se at 0.9 Å, O at 1.8 Å", "on_the_relaxed_bare_face": "each element's outermost atom lies at a depth of 0.0 Å for O, 0.5 Å for Se and 0.5 Å for La", "hse06_gap_eV": 3.26, "r2scan_rvv10_gap_without_spin_orbit_coupling_eV": 2.71, "spin_orbit_coupling_included": true, "bare_ionisation_energy_eV": 5.08, "bare_electron_affinity_eV": 1.81}, "film": {"formula": "Si", "space_group": "Fd-3m", "lattice_lengths_A": [5.431, 5.431, 5.431], "face": "(100)", "cells_in_the_ending": 1, "outer_planes_before_relaxing": "Si, Si at 1.4 Å, Si at 2.7 Å", "note": "The lattice lengths are the unstrained crystal's, and the bare levels the strained film's.", "hse06_gap_eV": 1.12, "r2scan_rvv10_gap_without_spin_orbit_coupling_eV": 0.72, "spin_orbit_coupling_included": false, "bare_ionisation_energy_eV": 5.32, "bare_electron_affinity_eV": 4.2}, "fit": "9 cells of Si(100) on 4 of La₂O₂Se(01-11), with [01-3] along [1-213], in 130.0 Å² and 291 atoms; the film is strained by +3.0% and −4.9% in the plane and +0.9% along its normal", "values": {"valence_offset_eV": 1.8, "conduction_offset_eV": -0.35, "work_of_separation_J_per_m2": 1.14, "shortest_distance_across_A": 1.7, "interface_dipole_eV": 2.04, "alignment": "straddling (type I), with the lower conduction edge in Si and the higher valence edge in Si"}, "standard_errors": {}, "definitions": {"valence_offset_eV": "The film's valence edge less the substrate's.", "conduction_offset_eV": "The film's conduction edge less the substrate's.", "work_of_separation_J_per_m2": "The energy to part the interface into two relaxed slabs, with the film still strained.", "shortest_distance_across_A": "The shortest distance between an atom of the substrate and one of the film.", "interface_dipole_eV": "How far joining raises the film's levels against the substrate's, from where a common vacuum level puts them."}, "search": ["the learned potential PET-MAD, with D3's dispersion, relaxed 32 placings, and has a work of separation of 1.25 J/m² for this one", "La₂O₂Se ends, before relaxing and in one cell of its face, in O, La₂Se at 0.9 Å, O at 1.8 Å", "Si ends, before relaxing and in one cell of its face, in Si, Si at 1.4 Å, Si at 2.7 Å", "the far face of Si, away from the interface, is capped with hydrogen, which the count of atoms includes"], "other_endings": [], "bonding": "shortest distance across 1.70 Å (Si–O, the film's atom first); contacts within 1.17 times their covalent radii and 0.7 Å of both atoms' shortest: Si–O 2.3 per nm² at 1.70–1.72 Å, Si–Se 1.5 per nm² at 2.53–2.55 Å, Si–La 5.4 per nm² at 2.95–3.57 Å", "structure": {"cell_A": [[-2.037, 7.975, 0.0], [-16.296, 0.0, 0.0], [0.0, 0.0, 56.0]], "symbols": "O La Se La O O La Se La O O La Se La O O La Se La O O La Se La O O La Se La O O La Se La O O La Se La O O La Se La O O La Se La O O La Se La O O La Se La O O La Se La O O La Se La O O La Se La O O La Se La O O La Se La O O La Se La O O La Se La O O La Se La O O La Se La O O La Se La O O La Se La O O La Se La O Si Si Si Si Si Si Si Si Si Si Si Si Si Si Si Si Si H H Si Si Si Si Si Si Si Si Si Si Si Si Si Si Si Si Si H H Si Si Si Si Si Si Si Si Si Si Si Si Si Si Si Si Si H H Si Si Si Si Si Si Si Si Si Si Si Si Si Si Si Si Si H H Si Si Si Si Si Si Si Si Si Si Si Si Si Si Si Si Si H H Si Si Si Si Si Si Si Si Si Si Si Si Si Si Si Si Si H H Si Si Si Si Si Si Si Si Si Si Si Si Si Si Si Si Si H H Si Si Si Si Si Si Si Si Si Si Si Si Si Si Si Si Si H H Si Si Si Si Si Si Si Si Si Si Si Si Si Si Si Si Si H H", "substrate_atoms": 120, "positions_from_the_learned_potential_A": [[-8.15, 3.3, 6.91], [-10.19, 2.24, 7.43], [-10.19, 7.75, 7.39], [-8.15, 5.4, 7.82], [-10.19, 4.38, 8.59], [-10.19, 1.72, 9.78], [-8.15, 0.64, 10.53], [-8.15, 6.25, 10.73], [-10.19, 3.86, 10.89], [-8.15, 2.79, 11.62], [-8.15, 0.16, 12.94], [-8.15, 7.05, 13.72], [-10.18, 4.68, 13.86], [-8.15, 2.31, 14.0], [-10.18, 1.23, 14.78], [-8.15, 6.58, 16.11], [-10.18, 5.49, 16.88], [-8.15, 3.12, 17.03], [-10.18, 0.75, 17.17], [-10.18, 7.64, 17.94], [-10.21, 5.02, 19.26], [-8.14, 3.99, 20.04], [-10.23, 1.59, 20.19], [-10.2, 7.17, 20.31], [-8.11, 6.17, 21.02], [-7.85, 3.57, 22.41], [-10.09, 2.5, 23.03], [-14.05, 7.88, 23.78], [-8.23, 5.81, 23.39], [-10.15, 4.76, 22.74], [-4.08, 3.3, 6.91], [-6.12, 2.24, 7.43], [-6.11, 7.75, 7.39], [-4.08, 5.4, 7.82], [-6.11, 4.38, 8.59], [-6.11, 1.72, 9.78], [-4.08, 0.64, 10.53], [-4.08, 6.25, 10.73], [-6.11, 3.86, 10.89], [-4.07, 2.79, 11.62], [-4.07, 0.16, 12.94], [-4.07, 7.05, 13.72], [-6.11, 4.68, 13.86], [-4.07, 2.31, 14.0], [-6.11, 1.23, 14.78], [-4.07, 6.58, 16.11], [-6.11, 5.49, 16.88], [-4.07, 3.12, 17.03], [-6.11, 0.75, 17.17], [-6.11, 7.64, 17.94], [-6.09, 5.02, 19.26], [-4.06, 3.95, 19.96], [-6.1, 1.61, 20.12], [-6.13, 7.22, 20.25], [-4.02, 6.17, 20.98], [-4.02, 3.6, 22.38], [-6.05, 2.42, 23.1], [-8.14, 0.21, 23.14], [-4.12, 5.79, 23.24], [-6.06, 5.01, 24.4], [-16.3, 3.3, 6.91], [-2.04, 2.24, 7.43], [-2.04, 7.75, 7.39], [-16.3, 5.4, 7.82], [-2.04, 4.38, 8.59], [-2.04, 1.72, 9.78], [-16.3, 0.64, 10.53], [-16.3, 6.25, 10.73], [-2.04, 3.86, 10.89], [-16.3, 2.79, 11.62], [-16.3, 0.16, 12.94], [-16.3, 7.05, 13.72], [-2.04, 4.68, 13.86], [-16.3, 2.31, 14.0], [-2.04, 1.23, 14.78], [-16.3, 6.58, 16.11], [-2.04, 5.49, 16.88], [-16.3, 3.12, 17.03], [-2.04, 0.75, 17.17], [-2.04, 7.64, 17.94], [-1.96, 5.04, 19.3], [-16.31, 3.95, 20.13], [-1.99, 1.6, 20.28], [-2.0, 7.2, 20.28], [-16.29, 6.11, 21.33], [-16.36, 3.48, 22.61], [-2.18, 2.41, 23.28], [-4.08, 0.04, 23.15], [-16.31, 5.61, 23.64], [-2.21, 4.66, 24.5], [-12.23, 3.3, 6.91], [-14.26, 2.24, 7.43], [-14.26, 7.75, 7.39], [-12.22, 5.4, 7.82], [-14.26, 4.38, 8.59], [-14.26, 1.72, 9.78], [-12.23, 0.64, 10.53], [-12.22, 6.25, 10.73], [-14.26, 3.86, 10.89], [-12.22, 2.79, 11.62], [-12.22, 0.16, 12.94], [-12.22, 7.05, 13.72], [-14.26, 4.68, 13.86], [-12.22, 2.31, 14.0], [-14.26, 1.23, 14.78], [-12.22, 6.58, 16.11], [-14.26, 5.49, 16.88], [-12.22, 3.12, 17.03], [-14.26, 0.75, 17.17], [-14.26, 7.64, 17.94], [-14.34, 5.03, 19.3], [-12.23, 3.95, 20.01], [-14.29, 1.55, 20.26], [-14.27, 7.17, 20.31], [-12.31, 6.11, 21.04], [-12.46, 3.34, 22.35], [-14.26, 2.27, 23.22], [-0.11, 0.1, 23.66], [-12.12, 5.53, 23.37], [-14.36, 4.35, 24.43], [-13.85, 7.74, 47.67], [-11.99, 7.0, 46.43], [-12.44, 5.22, 45.0], [-14.36, 5.69, 43.69], [-13.91, 7.46, 42.27], [-11.99, 7.02, 40.95], [-12.44, 5.25, 39.53], [-14.36, 5.69, 38.21], [-13.91, 7.46, 36.79], [-11.99, 7.02, 35.47], [-12.44, 5.25, 34.05], [-14.36, 5.69, 32.73], [-13.91, 7.46, 31.31], [-11.97, 7.11, 30.03], [-12.45, 5.29, 28.74], [-14.24, 5.78, 27.3], [-13.11, 7.39, 26.0], [-11.48, 1.22, 47.81], [-13.93, 7.31, 49.09], [-15.66, 0.65, 47.67], [-15.84, 7.88, 46.43], [-16.29, 6.11, 45.0], [-1.91, 6.58, 43.69], [-15.72, 0.37, 42.27], [-15.83, 7.91, 40.95], [-16.29, 6.13, 39.53], [-1.92, 6.58, 38.21], [-15.72, 0.37, 36.79], [-15.83, 7.91, 35.47], [-16.29, 6.13, 34.05], [-1.92, 6.58, 32.73], [-15.72, 0.37, 31.31], [-15.85, 7.88, 29.99], [-16.3, 6.13, 28.51], [-1.97, 6.63, 27.23], [-15.13, 0.1, 25.8], [-15.33, 2.1, 47.81], [-15.74, 0.22, 49.09], [-14.75, 4.2, 47.67], [-12.9, 3.45, 46.43], [-13.35, 1.68, 45.0], [-15.27, 2.15, 43.69], [-14.82, 3.92, 42.27], [-12.89, 3.48, 40.95], [-13.35, 1.7, 39.53], [-15.27, 2.15, 38.21], [-14.82, 3.92, 36.79], [-12.89, 3.48, 35.47], [-13.35, 1.7, 34.05], [-15.27, 2.15, 32.73], [-14.82, 3.92, 31.31], [-12.92, 3.42, 30.01], [-13.36, 1.65, 28.53], [-15.19, 2.12, 27.04], [-13.94, 3.89, 26.02], [-14.42, 5.65, 47.81], [-14.84, 3.77, 49.09], [-3.21, 1.54, 47.67], [-1.36, 0.79, 46.43], [-3.84, 7.0, 45.0], [-5.76, 7.46, 43.69], [-3.27, 1.26, 42.27], [-1.35, 0.82, 40.95], [-3.84, 7.02, 39.53], [-5.76, 7.46, 38.21], [-3.27, 1.26, 36.79], [-1.35, 0.82, 35.47], [-3.84, 7.02, 34.05], [-5.76, 7.46, 32.73], [-3.27, 1.26, 31.31], [-1.34, 0.86, 29.96], [-3.9, 7.1, 28.52], [-5.8, 7.45, 27.06], [-4.01, 1.52, 25.87], [-2.88, 2.99, 47.81], [-3.29, 1.11, 49.09], [-2.3, 5.09, 47.67], [-16.75, 4.34, 46.43], [-0.9, 2.57, 45.0], [-2.82, 3.03, 43.69], [-2.37, 4.8, 42.27], [-16.74, 4.36, 40.95], [-0.9, 2.59, 39.53], [-2.82, 3.03, 38.21], [-2.37, 4.8, 36.79], [-16.74, 4.36, 35.47], [-0.9, 2.59, 34.05], [-2.82, 3.03, 32.73], [-2.37, 4.8, 31.31], [-16.73, 4.34, 29.94], [-0.85, 2.58, 28.44], [-2.94, 2.99, 27.36], [-2.94, 4.88, 26.03], [-1.97, 6.53, 47.81], [-2.39, 4.65, 49.09], [-7.06, 2.43, 47.67], [-5.2, 1.68, 46.43], [-7.69, 7.88, 45.0], [-7.57, 0.37, 43.69], [-7.12, 2.15, 42.27], [-5.2, 1.7, 40.95], [-7.69, 7.91, 39.53], [-7.57, 0.37, 38.21], [-7.12, 2.15, 36.79], [-5.2, 1.7, 35.47], [-7.69, 7.91, 34.05], [-7.57, 0.37, 32.73], [-7.12, 2.15, 31.31], [-5.21, 1.6, 30.01], [-7.68, 7.78, 28.52], [-7.58, 0.32, 27.24], [-6.47, 1.95, 26.02], [-6.72, 3.87, 47.81], [-7.14, 2.0, 49.09], [-6.15, 5.97, 47.67], [-4.3, 5.22, 46.43], [-4.75, 3.45, 45.0], [-6.67, 3.92, 43.69], [-6.22, 5.69, 42.27], [-4.29, 5.25, 40.95], [-4.74, 3.48, 39.53], [-6.67, 3.92, 38.21], [-6.22, 5.69, 36.79], [-4.29, 5.25, 35.47], [-4.74, 3.48, 34.05], [-6.67, 3.92, 32.73], [-6.22, 5.69, 31.31], [-4.27, 5.35, 30.04], [-4.71, 3.49, 28.79], [-6.54, 3.81, 27.39], [-5.52, 5.32, 25.97], [-5.82, 7.42, 47.81], [-6.24, 5.54, 49.09], [-10.9, 3.31, 47.67], [-9.05, 2.57, 46.43], [-9.5, 0.79, 45.0], [-11.42, 1.26, 43.69], [-10.97, 3.03, 42.27], [-9.04, 2.59, 40.95], [-9.5, 0.82, 39.53], [-11.42, 1.26, 38.21], [-10.97, 3.03, 36.79], [-9.04, 2.59, 35.47], [-9.5, 0.82, 34.05], [-11.42, 1.26, 32.73], [-10.97, 3.03, 31.31], [-9.03, 2.65, 30.01], [-9.46, 0.91, 28.58], [-11.38, 1.36, 27.24], [-11.59, 3.23, 25.86], [-10.57, 4.76, 47.81], [-10.99, 2.88, 49.09], [-10.0, 6.86, 47.67], [-8.15, 6.11, 46.43], [-8.59, 4.34, 45.0], [-10.51, 4.8, 43.69], [-10.06, 6.58, 42.27], [-8.14, 6.13, 40.95], [-8.59, 4.36, 39.53], [-10.52, 4.81, 38.21], [-10.06, 6.58, 36.79], [-8.14, 6.13, 35.47], [-8.59, 4.36, 34.05], [-10.52, 4.81, 32.73], [-10.06, 6.58, 31.31], [-8.15, 6.08, 30.0], [-8.6, 4.37, 28.49], [-10.66, 4.82, 27.31], [-10.65, 6.68, 25.89], [-7.63, 0.33, 47.81], [-10.08, 6.43, 49.09]], "relaxed_positions_A": [[-8.15, 3.3, 6.91], [-10.19, 2.24, 7.43], [-10.19, 7.75, 7.39], [-8.15, 5.4, 7.82], [-10.19, 4.38, 8.59], [-10.19, 1.72, 9.78], [-8.15, 0.64, 10.53], [-8.15, 6.25, 10.73], [-10.19, 3.86, 10.89], [-8.15, 2.79, 11.62], [-8.15, 0.16, 12.94], [-8.15, 7.05, 13.72], [-10.18, 4.68, 13.86], [-8.15, 2.31, 14.0], [-10.18, 1.23, 14.78], [-8.15, 6.58, 16.11], [-10.18, 5.49, 16.88], [-8.15, 3.12, 17.03], [-10.18, 0.75, 17.17], [-10.18, 7.64, 17.94], [-10.2, 5.0, 19.24], [-8.14, 3.97, 20.09], [-10.22, 1.56, 20.19], [-10.19, 7.14, 20.34], [-8.1, 6.14, 21.02], [-7.81, 3.54, 22.44], [-10.08, 2.46, 23.06], [-14.07, 7.85, 23.76], [-8.22, 5.74, 23.41], [-10.15, 4.7, 22.62], [-4.08, 3.3, 6.91], [-6.12, 2.24, 7.43], [-6.11, 7.75, 7.39], [-4.08, 5.4, 7.82], [-6.11, 4.38, 8.59], [-6.11, 1.72, 9.78], [-4.08, 0.64, 10.53], [-4.08, 6.25, 10.73], [-6.11, 3.86, 10.89], [-4.07, 2.79, 11.62], [-4.07, 0.16, 12.94], [-4.07, 7.05, 13.72], [-6.11, 4.68, 13.86], [-4.07, 2.31, 14.0], [-6.11, 1.23, 14.78], [-4.07, 6.58, 16.11], [-6.11, 5.49, 16.88], [-4.07, 3.12, 17.03], [-6.11, 0.75, 17.17], [-6.11, 7.64, 17.94], [-6.08, 5.0, 19.25], [-4.06, 3.92, 19.99], [-6.09, 1.58, 20.13], [-6.11, 7.2, 20.27], [-4.0, 6.13, 21.0], [-3.99, 3.54, 22.38], [-6.03, 2.34, 23.17], [-8.16, 0.17, 23.14], [-4.11, 5.73, 23.29], [-6.01, 4.95, 24.44], [-16.3, 3.3, 6.91], [-2.04, 2.24, 7.43], [-2.04, 7.75, 7.39], [-16.3, 5.4, 7.82], [-2.04, 4.38, 8.59], [-2.04, 1.72, 9.78], [-16.3, 0.64, 10.53], [-16.3, 6.25, 10.73], [-2.04, 3.86, 10.89], [-16.3, 2.79, 11.62], [-16.3, 0.16, 12.94], [-16.3, 7.05, 13.72], [-2.04, 4.68, 13.86], [-16.3, 2.31, 14.0], [-2.04, 1.23, 14.78], [-16.3, 6.58, 16.11], [-2.04, 5.49, 16.88], [-16.3, 3.12, 17.03], [-2.04, 0.75, 17.17], [-2.04, 7.64, 17.94], [-1.95, 5.03, 19.28], [-16.3, 3.93, 20.16], [-1.99, 1.57, 20.26], [-2.0, 7.17, 20.32], [-16.29, 6.08, 21.33], [-16.37, 3.46, 22.64], [-2.19, 2.35, 23.32], [-4.08, -0.06, 23.16], [-16.31, 5.58, 23.68], [-2.21, 4.61, 24.55], [-12.23, 3.3, 6.91], [-14.26, 2.24, 7.43], [-14.26, 7.75, 7.39], [-12.22, 5.4, 7.82], [-14.26, 4.38, 8.59], [-14.26, 1.72, 9.78], [-12.23, 0.64, 10.53], [-12.22, 6.25, 10.73], [-14.26, 3.86, 10.89], [-12.22, 2.79, 11.62], [-12.22, 0.16, 12.94], [-12.22, 7.05, 13.72], [-14.26, 4.68, 13.86], [-12.22, 2.31, 14.0], [-14.26, 1.23, 14.78], [-12.22, 6.58, 16.11], [-14.26, 5.49, 16.88], [-12.22, 3.12, 17.03], [-14.26, 0.75, 17.17], [-14.26, 7.64, 17.94], [-14.34, 5.02, 19.29], [-12.22, 3.93, 20.06], [-14.28, 1.53, 20.27], [-14.26, 7.14, 20.35], [-12.32, 6.1, 21.05], [-12.49, 3.33, 22.36], [-14.23, 2.25, 23.28], [-0.09, 0.05, 23.61], [-12.08, 5.52, 23.41], [-14.36, 4.35, 24.46], [-13.87, 7.75, 47.7], [-12.01, 7.0, 46.46], [-12.46, 5.23, 45.03], [-14.38, 5.7, 43.72], [-13.93, 7.47, 42.3], [-12.01, 7.03, 40.98], [-12.46, 5.26, 39.56], [-14.38, 5.7, 38.24], [-13.93, 7.47, 36.82], [-12.01, 7.03, 35.5], [-12.46, 5.26, 34.08], [-14.38, 5.7, 32.76], [-13.93, 7.47, 31.34], [-11.99, 7.11, 30.06], [-12.44, 5.27, 28.78], [-14.25, 5.77, 27.35], [-13.08, 7.35, 26.03], [-11.5, 1.22, 47.84], [-13.95, 7.32, 49.12], [-15.68, 0.66, 47.7], [-15.86, 7.89, 46.46], [-16.31, 6.12, 45.03], [-1.93, 6.59, 43.72], [-15.74, 0.38, 42.3], [-15.85, 7.92, 40.98], [-16.31, 6.14, 39.56], [-1.93, 6.59, 38.24], [-15.74, 0.38, 36.82], [-15.85, 7.92, 35.5], [-16.31, 6.14, 34.08], [-1.93, 6.59, 32.76], [-15.74, 0.38, 31.34], [-15.87, 7.88, 30.01], [-16.32, 6.13, 28.55], [-1.98, 6.64, 27.26], [-15.1, 0.09, 25.82], [-15.34, 2.11, 47.84], [-15.76, 0.23, 49.12], [-14.77, 4.21, 47.7], [-12.92, 3.46, 46.46], [-13.37, 1.69, 45.03], [-15.29, 2.15, 43.72], [-14.84, 3.93, 42.3], [-12.91, 3.48, 40.98], [-13.36, 1.71, 39.56], [-15.29, 2.16, 38.24], [-14.84, 3.93, 36.82], [-12.91, 3.48, 35.5], [-13.36, 1.71, 34.08], [-15.29, 2.16, 32.76], [-14.84, 3.93, 31.34], [-12.95, 3.42, 30.04], [-13.37, 1.63, 28.55], [-15.23, 2.11, 27.06], [-13.94, 3.87, 26.06], [-14.44, 5.66, 47.84], [-14.86, 3.78, 49.12], [-3.23, 1.55, 47.7], [-1.38, 0.8, 46.46], [-3.86, 7.01, 45.03], [-5.78, 7.47, 43.72], [-3.29, 1.27, 42.3], [-1.37, 0.83, 40.98], [-3.86, 7.03, 39.56], [-5.78, 7.47, 38.24], [-3.29, 1.27, 36.82], [-1.37, 0.83, 35.5], [-3.86, 7.03, 34.08], [-5.78, 7.47, 32.76], [-3.29, 1.27, 31.34], [-1.36, 0.86, 29.99], [-3.94, 7.11, 28.53], [-5.83, 7.5, 27.05], [-4.07, 1.57, 25.86], [-2.9, 3.0, 47.84], [-3.31, 1.12, 49.12], [-2.32, 5.09, 47.7], [-16.77, 4.35, 46.46], [-0.92, 2.58, 45.03], [-2.84, 3.04, 43.72], [-2.39, 4.81, 42.3], [-16.76, 4.37, 40.98], [-0.92, 2.6, 39.56], [-2.84, 3.04, 38.24], [-2.39, 4.81, 36.82], [-16.76, 4.37, 35.5], [-0.92, 2.6, 34.08], [-2.84, 3.04, 32.76], [-2.39, 4.81, 31.34], [-16.75, 4.33, 29.97], [-0.89, 2.58, 28.48], [-2.99, 2.98, 27.41], [-2.94, 4.87, 26.09], [-1.99, 6.54, 47.84], [-2.41, 4.66, 49.12], [-7.08, 2.44, 47.7], [-5.22, 1.69, 46.46], [-7.71, 7.89, 45.03], [-7.59, 0.38, 43.72], [-7.14, 2.15, 42.3], [-5.22, 1.71, 40.98], [-7.71, 7.92, 39.56], [-7.59, 0.38, 38.24], [-7.14, 2.15, 36.82], [-5.22, 1.71, 35.5], [-7.71, 7.92, 34.08], [-7.59, 0.38, 32.76], [-7.14, 2.15, 31.34], [-5.24, 1.6, 30.03], [-7.71, 7.79, 28.53], [-7.61, 0.33, 27.27], [-6.57, 2.0, 26.05], [-6.74, 3.88, 47.84], [-7.16, 2.0, 49.12], [-6.17, 5.98, 47.7], [-4.32, 5.23, 46.46], [-4.77, 3.46, 45.03], [-6.68, 3.93, 43.72], [-6.24, 5.7, 42.3], [-4.31, 5.26, 40.98], [-4.76, 3.48, 39.56], [-6.69, 3.93, 38.24], [-6.24, 5.7, 36.82], [-4.31, 5.26, 35.5], [-4.76, 3.48, 34.08], [-6.69, 3.93, 32.76], [-6.24, 5.7, 31.34], [-4.3, 5.36, 30.06], [-4.75, 3.49, 28.85], [-6.56, 3.84, 27.44], [-5.51, 5.34, 26.02], [-5.84, 7.43, 47.84], [-6.26, 5.55, 49.12], [-10.92, 3.32, 47.7], [-9.07, 2.57, 46.46], [-9.52, 0.8, 45.03], [-11.44, 1.27, 43.72], [-10.99, 3.04, 42.3], [-9.06, 2.6, 40.98], [-9.52, 0.83, 39.56], [-11.44, 1.27, 38.24], [-10.99, 3.04, 36.82], [-9.06, 2.6, 35.5], [-9.52, 0.83, 34.08], [-11.44, 1.27, 32.76], [-10.99, 3.04, 31.34], [-9.05, 2.65, 30.03], [-9.47, 0.91, 28.61], [-11.39, 1.33, 27.26], [-11.58, 3.21, 25.87], [-10.59, 4.77, 47.84], [-11.01, 2.89, 49.12], [-10.02, 6.87, 47.7], [-8.17, 6.12, 46.46], [-8.61, 4.35, 45.03], [-10.53, 4.81, 43.72], [-10.08, 6.59, 42.3], [-8.16, 6.14, 40.98], [-8.61, 4.37, 39.56], [-10.54, 4.81, 38.24], [-10.08, 6.59, 36.82], [-8.16, 6.14, 35.5], [-8.61, 4.37, 34.08], [-10.54, 4.81, 32.76], [-10.08, 6.59, 31.34], [-8.16, 6.1, 30.03], [-8.63, 4.38, 28.53], [-10.68, 4.82, 27.34], [-10.61, 6.64, 25.91], [-7.65, 0.34, 47.84], [-10.1, 6.44, 49.12]], "largest_force_eV_per_A": 0.047}, "notes_on_the_results": {"warnings": ["Alone, the slab of Si has states deep in its gap, as a face that isn't fully reconstructed does. Its bare levels, the dipole and the work may therefore be far from a real surface's, and so may the line-up where the crystals hardly bond.", "The joined cell has rearranged, moving an atom of O in La₂O₂Se by 1.7 Å, and another search could end elsewhere.", "Alone, the slab of Si has rearranged, moving an atom of Si by 1.3 Å. Its bare levels are that slab's, and the work is measured against it."]}, "run_times": ["structure search with the learned potential PET-MAD and D3 (291 atoms): 834 s on 16 vCPUs (AMD EPYC).", "r²SCAN+rVV10 potentials and edges of a bulk crystal in our DFT code, 2 runs (2 to 5 atoms): 5 s each on 16 vCPUs (AMD EPYC, Intel Xeon).", "HSE06 band edges of a bulk crystal in our DFT code, 2 runs (2 to 5 atoms): 6 to 7 s each on 16 vCPUs (AMD EPYC, Intel Xeon).", "r²SCAN+rVV10 relaxation of a slab in our DFT code, 3 runs (120 to 291 atoms): 134 to 1,365 s each on 16 vCPUs (AMD EPYC).", "r²SCAN+rVV10 single point of a slab in our DFT code (291 atoms): 238 s on 60 vCPUs (AMD EPYC).", "r²SCAN+rVV10 single point of a slab in our DFT code, 2 runs (120 to 171 atoms): 139 to 148 s each on 16 vCPUs (AMD EPYC, Intel Xeon)."]}